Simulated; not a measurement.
{"series": "Adsorption of SiH2(NEt2)2 on β-Ga₂O₃(010)", "what_changes": "how the surface is ended", "about": "These values are gathered from the members' own records, and the series may have further members that aren't given here. A pair of members is compared in the methods that have both. The methods disagree on it if two put it in opposite orders, each by more than any stated margin, and it's otherwise too close to tell if one is within that margin. Signs are counted likewise. A percentage is null where the mean size is within the margin. Agreement between methods doesn't show that they're right.", "quantities": [{"quantity": "adsorption energy, in eV", "methods_and_checks": ["Plane-wave PAW DFT, with one adsorbate in a periodic slab's cell. A learned potential proposed the poses, r²SCAN+rVV10 relaxed the best, and the other functionals took its lowest structure, which they relaxed again on metals and left as it was elsewhere, so another form may be lower in them. Each value is for the lowest structure found in which the adsorbate stays whole, counted from the clean slab and the free adsorbate, and is negative for binding. A member that reacted in every start, or in effect in its lowest structure, is missing. Reactions weren't searched for and no barrier was calculated, so a member with no remark on a lower product may be only metastable too. Members can also differ in their cell, as each one's coverage shows, and unlike surfaces in their slab's thickness and in how fully they're ended."], "members": [{"member": "bare β-Ga₂O₃(010)", "note": "0.5 per nm²; Si bonded to the surface's O at 1.75 Å, with 1 Si–H bond much stretched; counted from a metastable form of the clean slab; the search also met a lower product of a reaction, at -3.89 eV in r²SCAN+rVV10; its class is unchecked against measurements; its own record has a doubt", "r²SCAN+rVV10": -3.07, "rev-vdW-DF2": -2.58, "RPBE-D3": -2.38, "HSE06-D3": -3.05, "ωB97M-V": -3.09}, {"member": "fluorinated β-Ga₂O₃(010), with 2.9 terminal F and 8.7 bridging F per nm²", "note": "0.5 per nm²; Si bonded to the surface's F at 1.78 Å; counted from a metastable form of the clean slab; its class is unchecked against measurements", "r²SCAN+rVV10": -2.37, "rev-vdW-DF2": -1.89, "RPBE-D3": -1.56, "HSE06-D3": -2.13, "ωB97M-V": -2.39}, {"member": "hydroxylated β-Ga₂O₃(010), with 5.8 terminal OH and 5.8 bridging OH per nm²", "note": "0.5 per nm²; H partly bonded to the surface's Ga at 2.22 Å, hydrogen-bonded; counted from a metastable form of the clean slab; the search also met a lower product of a reaction, at -1.42 eV in r²SCAN+rVV10; its class is unchecked against measurements", "r²SCAN+rVV10": -1.16, "rev-vdW-DF2": -0.88, "RPBE-D3": -0.94, "HSE06-D3": -1.08, "ωB97M-V": -1.17}], "agreement": {"margin": 0.05, "all methods": {"on_each_member's_sign": {"agree": 3, "disagree": 0}, "on_each_pair's_order": {"agree": 3, "disagree": 0}}, "rev-vdW-DF2 against r²SCAN+rVV10": {"on_each_member's_sign": {"agree": 3, "disagree": 0}, "on_each_pair's_order": {"agree": 3, "disagree": 0}, "mean_difference": 0.417, "mean_absolute_difference_as_percent_of_the_mean_size": 18.9, "mean_absolute_difference_in_changes_between_members_as_percent_of_their_mean_size": 11.0}, "RPBE-D3 against r²SCAN+rVV10": {"on_each_member's_sign": {"agree": 3, "disagree": 0}, "on_each_pair's_order": {"agree": 3, "disagree": 0}, "mean_difference": 0.573, "mean_absolute_difference_as_percent_of_the_mean_size": 26.1, "mean_absolute_difference_in_changes_between_members_as_percent_of_their_mean_size": 30.9}, "HSE06-D3 against r²SCAN+rVV10": {"on_each_member's_sign": {"agree": 3, "disagree": 0}, "on_each_pair's_order": {"agree": 3, "disagree": 0}, "mean_difference": 0.113, "mean_absolute_difference_as_percent_of_the_mean_size": 5.2, "mean_absolute_difference_in_changes_between_members_as_percent_of_their_mean_size": 11.5}, "ωB97M-V against r²SCAN+rVV10": {"on_each_member's_sign": {"agree": 3, "disagree": 0}, "on_each_pair's_order": {"agree": 3, "disagree": 0}, "mean_difference": -0.0167, "mean_absolute_difference_as_percent_of_the_mean_size": 0.8, "mean_absolute_difference_in_changes_between_members_as_percent_of_their_mean_size": 0.5}}}]}